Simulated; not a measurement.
{"series": "Tensile strength of grain boundaries in NiSi2 (fluorite): symmetric tilt about [1-10]", "what_changes": "the tilt angle, which is 0° on (001)", "about": "These values are gathered from the members' own records, and the series may have further members that aren't given here. A pair of members is compared in the methods that have both. The methods disagree on it if two put it in opposite orders, each by more than any stated margin, and it's otherwise too close to tell if one is within that margin. Signs are counted likewise. A percentage is null where the mean size is within the margin. Agreement between methods doesn't show that they're right.", "quantities": [{"quantity": "the ideal tensile strength, in GPa", "methods_and_checks": ["Plane-wave PAW DFT in VASP 6.6.1 (our patched build, which its runs name), at 0 K, without vibrations or spin–orbit coupling. A periodic bicrystal is stretched along its boundaries' normal, with its width held at the bulk's and no shear strain, and its atoms are relaxed at each step. The strength is the highest normal stress on that path. r²SCAN, PBEsol and RPBE each have a path of their own, on their own lattice and with their own random shaking. The cell is too small for a crack or a dislocation to start locally, so this is an ideal strength, far above a real one. In our tests, other shaking and a finer k-mesh changed 15 strengths of six boundaries by a median 2%, but one by over 10% (Cu with Bi), and moved Cu's stresses before the peak by up to 9% of its strength, and Al's by about 5%. Merely rerunning an Ir boundary that rearranges changed its strength by up to 12%. Doubling the cell's narrow side lowered the strength of Mo's Σ5 (310) by 11%, and made the Σ3 (111) of Mo and W give way sooner too, but didn't change that of NiAl's Σ5 (310). A second code, our DFT code, with the unstretched cell's height and shear relaxed, gave seven r²SCAN strengths from 5% lower to 0.5% higher. Ideal strengths of grain boundaries have no lab check, as real ones fail from flaws at far lower stresses."], "members": [{"member": "50°, Σ11 (113)[1-10] symmetric tilt boundary", "note": "In PBEsol and RPBE, the boundary gave way in part before its highest stress, so that is a rearranged structure's, and may depend much on the steps and the shaking.", "r²SCAN": 19.5, "PBEsol": 20.2, "RPBE": 16.2}, {"member": "109°, Σ3 (111)[1-10] symmetric tilt boundary", "r²SCAN": 14.3, "PBEsol": 13.9, "RPBE": 11.5}], "agreement": {"margin": 1.0, "all methods": {"on_each_member's_sign": {"agree": 2, "disagree": 0}, "on_each_pair's_order": {"agree": 1, "disagree": 0}}, "PBEsol against r²SCAN": {"on_each_member's_sign": {"agree": 2, "disagree": 0}, "on_each_pair's_order": {"agree": 1, "disagree": 0}, "mean_difference": 0.15, "mean_absolute_difference_as_percent_of_the_mean_size": 3.3, "mean_absolute_difference_in_changes_between_members_as_percent_of_their_mean_size": 21.2}, "RPBE against r²SCAN": {"on_each_member's_sign": {"agree": 2, "disagree": 0}, "on_each_pair's_order": {"agree": 1, "disagree": 0}, "mean_difference": -3.05, "mean_absolute_difference_as_percent_of_the_mean_size": 18.0, "mean_absolute_difference_in_changes_between_members_as_percent_of_their_mean_size": 9.6}}}, {"quantity": "its change from that of the perfect crystal, or of the weaker grain where they differ, in per cent", "methods_and_checks": ["Plane-wave PAW DFT in VASP 6.6.1 (our patched build, which its runs name), at 0 K, without vibrations or spin–orbit coupling. A periodic bicrystal is stretched along its boundaries' normal, with its width held at the bulk's and no shear strain, and its atoms are relaxed at each step. The strength is the highest normal stress on that path. r²SCAN, PBEsol and RPBE each have a path of their own, on their own lattice and with their own random shaking. The cell is too small for a crack or a dislocation to start locally, so this is an ideal strength, far above a real one. In our tests, other shaking and a finer k-mesh changed 15 strengths of six boundaries by a median 2%, but one by over 10% (Cu with Bi), and moved Cu's stresses before the peak by up to 9% of its strength, and Al's by about 5%. Merely rerunning an Ir boundary that rearranges changed its strength by up to 12%. Doubling the cell's narrow side lowered the strength of Mo's Σ5 (310) by 11%, and made the Σ3 (111) of Mo and W give way sooner too, but didn't change that of NiAl's Σ5 (310). A second code, our DFT code, with the unstretched cell's height and shear relaxed, gave seven r²SCAN strengths from 5% lower to 0.5% higher. Ideal strengths of grain boundaries have no lab check, as real ones fail from flaws at far lower stresses."], "members": [{"member": "50°, Σ11 (113)[1-10] symmetric tilt boundary", "note": "In PBEsol and RPBE, the boundary gave way in part before its highest stress, so that is a rearranged structure's, and may depend much on the steps and the shaking.", "r²SCAN": -23.2, "PBEsol": -22.8, "RPBE": -22.8}, {"member": "109°, Σ3 (111)[1-10] symmetric tilt boundary", "r²SCAN": -50.8, "PBEsol": -55.0, "RPBE": -53.1}], "agreement": {"margin": 10.0, "all methods": {"on_each_member's_sign": {"agree": 2, "disagree": 0}, "on_each_pair's_order": {"agree": 1, "disagree": 0}}, "PBEsol against r²SCAN": {"on_each_member's_sign": {"agree": 2, "disagree": 0}, "on_each_pair's_order": {"agree": 1, "disagree": 0}, "mean_difference": -1.9, "mean_absolute_difference_as_percent_of_the_mean_size": 6.2, "mean_absolute_difference_in_changes_between_members_as_percent_of_their_mean_size": 16.7}, "RPBE against r²SCAN": {"on_each_member's_sign": {"agree": 2, "disagree": 0}, "on_each_pair's_order": {"agree": 1, "disagree": 0}, "mean_difference": -0.95, "mean_absolute_difference_as_percent_of_the_mean_size": 3.6, "mean_absolute_difference_in_changes_between_members_as_percent_of_their_mean_size": 9.8}}}]}